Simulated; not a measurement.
{"series": "Adsorption of compounds of Al on 4H-SiC(0001), with one OH on each top Si atom", "what_changes": "the ligands", "about": "These values are gathered from the members' own records, and the series may have further members that aren't given here. A pair of members is compared in the methods that have both. The methods disagree on it if two put it in opposite orders, each by more than any stated margin, and it's otherwise too close to tell if one is within that margin. Signs are counted likewise. A percentage is null where the mean size is within the margin. Agreement between methods doesn't show that they're right.", "quantities": [{"quantity": "adsorption energy, in eV", "methods_and_checks": ["Plane-wave PAW DFT, with one adsorbate in a periodic slab's cell. A learned potential proposed the poses, r²SCAN+rVV10 relaxed the best, and the other functionals took its lowest structure, which they relaxed again on metals and left as it was elsewhere, so another form may be lower in them. Each value is for the lowest structure found in which the adsorbate stays whole, counted from the clean slab and the free adsorbate, and is negative for binding. A member that reacted in every start, or in effect in its lowest structure, is missing. Reactions weren't searched for and no barrier was calculated, so a member with no remark on a lower product may be only metastable too. Members can also differ in their cell, as each one's coverage shows, and unlike surfaces in their slab's thickness and in how fully they're ended."], "members": [{"member": "AlCl3", "note": "1.0 per nm²; Al bonded to the surface's O at 2.04 Å, hydrogen-bonded; counted from the monomer, though its vapour can be largely dimers; its class is unchecked against measurements", "r²SCAN+rVV10": -1.77, "rev-vdW-DF2": -1.51, "RPBE-D3": -1.25, "HSE06-D3": -1.84, "ωB97M-V": -1.74}, {"member": "AlMe2Cl", "note": "1.0 per nm²; Al bonded to the surface's O at 2.00 Å, hydrogen-bonded; counted from the monomer, though its vapour can be largely dimers; its class is unchecked against measurements", "r²SCAN+rVV10": -1.03, "rev-vdW-DF2": -0.86, "RPBE-D3": -0.76, "HSE06-D3": -1.06, "ωB97M-V": -1.01}, {"member": "AlMe3", "note": "1.0 per nm²; Al bonded to the surface's O at 2.06 Å; counted from the monomer, though its vapour can be largely dimers; its class is unchecked against measurements", "r²SCAN+rVV10": -0.83, "rev-vdW-DF2": -0.64, "RPBE-D3": -0.57, "HSE06-D3": -0.82, "ωB97M-V": -0.82}, {"member": "AlMe2(OiPr)", "note": "1.0 per nm²; Al bonded to the surface's O at 1.93 Å, hydrogen-bonded; counted from the monomer, though its vapour can be largely dimers; its class is unchecked against measurements", "r²SCAN+rVV10": -1.47, "rev-vdW-DF2": -1.27, "RPBE-D3": -1.12, "HSE06-D3": -1.46, "ωB97M-V": -1.4}, {"member": "AlEt3", "note": "1.0 per nm²; Al bonded to the surface's O at 2.06 Å; counted from the monomer, though its vapour can be largely dimers; its class is unchecked against measurements", "r²SCAN+rVV10": -0.95, "rev-vdW-DF2": -0.75, "RPBE-D3": -0.69, "HSE06-D3": -0.93, "ωB97M-V": -0.98}], "agreement": {"margin": 0.05, "all methods": {"on_each_member's_sign": {"agree": 5, "disagree": 0}, "on_each_pair's_order": {"agree": 9, "disagree": 0, "too_close_to_tell": 1}}, "rev-vdW-DF2 against r²SCAN+rVV10": {"on_each_member's_sign": {"agree": 5, "disagree": 0}, "on_each_pair's_order": {"agree": 10, "disagree": 0}, "mean_difference": 0.204, "mean_absolute_difference_as_percent_of_the_mean_size": 16.9, "mean_absolute_difference_in_changes_between_members_as_percent_of_their_mean_size": 7.9}, "RPBE-D3 against r²SCAN+rVV10": {"on_each_member's_sign": {"agree": 5, "disagree": 0}, "on_each_pair's_order": {"agree": 10, "disagree": 0}, "mean_difference": 0.332, "mean_absolute_difference_as_percent_of_the_mean_size": 27.4, "mean_absolute_difference_in_changes_between_members_as_percent_of_their_mean_size": 25.4}, "HSE06-D3 against r²SCAN+rVV10": {"on_each_member's_sign": {"agree": 5, "disagree": 0}, "on_each_pair's_order": {"agree": 10, "disagree": 0}, "mean_difference": -0.012, "mean_absolute_difference_as_percent_of_the_mean_size": 2.3, "mean_absolute_difference_in_changes_between_members_as_percent_of_their_mean_size": 9.2}, "ωB97M-V against r²SCAN+rVV10": {"on_each_member's_sign": {"agree": 5, "disagree": 0}, "on_each_pair's_order": {"agree": 9, "disagree": 0, "too_close_to_tell": 1}, "mean_difference": 0.02, "mean_absolute_difference_as_percent_of_the_mean_size": 2.6, "mean_absolute_difference_in_changes_between_members_as_percent_of_their_mean_size": 9.2}}}]}